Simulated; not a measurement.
{"formula": "Ru2O2F3", "space_group": "C2/c", "property": "a calculation that gave no result", "of": {"calculation": "the dielectric response"}, "method": {"name": "the dielectric response, for the crystal as relaxed in r²SCAN", "program": "dft"}, "notes": ["Perturbation theory here doesn't take r²SCAN with spin. So this calculation moves atoms for the vibrations and the Born charges, and takes the electronic permittivity from HSE06, or failing that from PBEsol. It also repeats the whole in PBEsol, for comparison. But where the gap on the k-mesh is under 0.3 eV, it first relaxes the crystal again, with a U or in PBEsol, and in PBEsol perturbation theory gives everything.", "The remaining notes are on the crystal's structure and ground state.", "r²SCAN can choose the wrong magnetic order, or give one to a crystal that really has none."], "caution": "The crystal's structure or ground state is in some doubt; see the notes after the results.", "structure": {"cell": {"a": 12.268, "b": 4.897, "c": 5.396, "beta": 106.61}, "sites": [["Ru", "8f", 0.1593, 0.2453, 0.3217], ["O", "8f", 0.1965, 0.085, 0.6643], ["F", "4e", 0, 0.0949, 0.25], ["F", "8f", 0.104, 0.416, 0.9693]], "relaxed_in": "r²SCAN", "starting_structure": "a guess, made by putting other elements into another crystal's structure, and relaxing or resizing it with learned potentials"}, "ground_state": {"method": "r²SCAN", "program": "dft", "energy_above_hull_meV_per_atom": 0, "magnetic_order": "antiferromagnetic"}, "notes_on_the_results": {"notes": ["In r²SCAN the gap is under 0.3 eV, so the crystal was relaxed again in PBEsol+U, with a U of 3.5 eV on Ru. Its cell is then 0.4% smaller, and its gap on the k-mesh is 0.47 eV. This cell's response would need more memory than we allow.", "The remaining notes are on the crystal's structure and ground state.", "In r²SCAN, a gap as narrow as this crystal's is often half the real one, or less."]}, "run_times": {"this_calculation": ["PBEsol+U single point, 6 runs (28 atoms, 32 k-points, spin-polarised): 14 to 24 s each on 4 vCPUs (AMD EPYC), summing to 1.9 min.", "PBEsol+U single point, 2 runs (28 atoms, spin-polarised): 19 s (120 k-points) and 20 s (144 k-points) on 16 vCPUs.", "PBEsol+U search for the lowest filling of the orbitals (28 atoms, 8 k-points, spin-polarised, light settings): 3.4 min on 4 vCPUs (AMD EPYC).", "PBEsol+U relaxation (28 atoms, 60 k-points, spin-polarised, 7 steps): 21 s on 16 vCPUs (AMD EPYC).", "PBEsol+U single point with band energies, 3 runs (28 atoms, 120 k-points, spin-polarised): from 13 s (bands at 21 k-points) to 35 s (bands at 143 k-points) on 16 vCPUs (AMD EPYC), summing to 63 s.", "PBEsol+U DFPT Γ-point phonons, permittivity and Born charges with their ground state (28 atoms, 120 k-points, 480-point k-mesh for the field's response in a reduced basis, spin-polarised): 2.3 h on 32 vCPUs (Intel Xeon).", "PBEsol+U DFPT permittivity and Born charges with their ground state, out of memory (28 atoms, 504 k-points, spin-polarised): 3.6 h on 32 vCPUs (Intel Xeon).", "Together these used 188 vCPU-hours."]}}